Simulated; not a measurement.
{"title": "Electromigration barriers: the Si antisite with a vacancy in ZrSi", "crystal": {"formula": "ZrSi", "structure": "CrB type", "space group": "Cmcm (63)", "r²SCAN conventional cell's edges in Å, and its angles": [3.769, 9.945, 3.76, 90.0, 90.0, 90.0]}, "method": "Plane-wave PAW DFT in our DFT code, in a periodic cell of 96 sites, at the perfect crystal's lattice at 0 K, with no spin–orbit coupling or zero-point energy. The learned potential PET-MAD proposed the starting structures, and gives none of the values. Structures and vibrations are r²SCAN's, without spin, with 0.25 eV of Gaussian smearing and k-points about 0.25 Å⁻¹ apart. Energies are single points on an interpolated mesh that is three times as fine, extrapolated from 0.15 eV of smearing to none, each with a search for lower electronic and magnetic states at 0.42 Å⁻¹. PBEsol and RPBE take those structures, scaled to their own volumes of the crystal. The smooth cutoff's middle is 360 eV in r²SCAN and 360 eV in the others. Each energy is corrected to zero pressure, by r²SCAN's stress and bulk modulus. The vibrations of form 2, form 3, form 5 and the saddle of hop 9 were run separately, in 26 minutes on an H100, and aren't among its listed runs.", "lab_check": "This method missed its lab check. The main method differed from the measured values of 12 energies of vacancies' formation and migration by 12% on average; 5 elements' activation energies of self-diffusion by 3% on average; 5 elements' diffusion coefficients at high temperatures by a factor of 6.9 on average (all too low); 7 tracers' activation energies in compounds by 27% on average (5 too high); and 4 tracers' diffusion coefficients in compounds by a factor of 110 on average (all too low). Those are in Al, Co, Cu, Mo, MoSi2, Ni2Si, Ni3Al, NiAl, TiAl and W, and we found no firm value for Ru, Rh or Ir. Only the compounds' tracers were outside our limits. Compounds were taken as exactly stoichiometric, though a slight excess of one element can move their energies by more than these misses.", "our_tests": "In r²SCAN, in five or six crystals of high symmetry, cells of over twice the size moved 24 single defects' formation energies by 2% on average (0.13 eV at most), and 10 vacancies' barriers by 2% (0.08 eV). One of those cells' 9 searches for an interstitial missed its lowest form, by 0.2 eV. Denser k-points moved such energies by under 1% on average, and prefactors by up to threefold. A second search, on another potential, repeated 20 of 20 defects' barriers, and VASP's single points differed on 13 by under 1% on average (0.04 eV at most). A search can still miss a lower form or route. ", "about": "As this defect travels it carries 1 Si atom with it and 2 Zr atoms the other way. A migration barrier is the highest saddle of the lowest route found on which the defect advances without end, over the lowest form that has the same atoms, which needn't lie on that route. How much it carries depends on its number too, so the activation energy adds its formation energy, with atoms taken from or given to the bulk. That is an effective energy at 300 °C, with the chemical potentials that the bulk's single defects set at the exact composition. Rates are from classical harmonic transition-state theory, with the forms in equilibrium with each other, and are poor for barriers under about 0.15 eV. All methods use r²SCAN's vibrations of all the free atoms, in which any mode under 1.0 THz counts as that, but for a saddle's unstable one. Diffusion is that of a walk on the listed hops. A hop with no prefactor of its own takes that of r²SCAN's limiting one, and a form with no vibrations of its own takes the entropy of r²SCAN's lowest. The walk's count of parallel paths can be threefold off. The temperatures stand for a working chip, an accelerated test and the hottest step in making its wiring, at zero pressure. The current's force isn't calculated here. Lengths are in Å, volumes in Å³, charges in e and moments in μB. Bader charges are rough, and are left out where the program found their basins unstable.", "search": {"about": "The potential tried hops of near atoms of either element into an empty site, and of two in a chain where one alone fell back. The defect had to stay within about 5 Å across, with at most three further misplaced atoms or empty sites. It sought no saddle over 7 eV. r²SCAN screened the likely hops by single points, and refined the lowest routes by climbing-image elastic bands.", "on the potential": {"forms": 109, "elastic bands": 522}, "in r²SCAN": {"single points": 28, "relaxations": 12, "elastic bands": 12}}, "effective formation energy of its lowest form, eV": {"r²SCAN": 5.32, "PBEsol": 5.22, "RPBE": 4.81, "spread": "0.50 eV, or 10% of their mean size"}, "binding energy of form 1 against its parts far apart (Zr vacancy and Si on Zr's site), in eV, positive if bound": {"r²SCAN": 0.24, "PBEsol": 0.18, "RPBE": 0.16}, "supercell": [[-7.5379, 9.9448, 0.0], [7.5379, 9.9448, 0.0], [7.5379, 0.0, -11.2805]], "perfect crystal, in r²SCAN": {"Si": {"mean Bader charge": -1.33, "mean Bader volume": 20.18}, "Zr": {"mean Bader charge": 1.33, "mean Bader volume": 15.1}}, "forms, with energies over each method's lowest": [{"form": 1, "energy, eV": {"r²SCAN": 0.0, "PBEsol": 0.0, "RPBE": 0.0}, "in r²SCAN": {"parts": [{"part": "Zr vacancy", "neighbours": {"Si": "2 at 2.64, 3 at 2.75, 1 at 2.88, 1 at 2.95", "Zr": "4 at 3.39"}, "neighbours in the perfect cell": {"Si": "5 at 2.75, 2 at 2.91", "Zr": "4 at 3.38"}, "neighbours' mean Bader charges": {"Si": -1.02, "Zr": 1.37}}, {"part": "Si on Zr's site", "neighbours": {"Si": "1 at 2.29, 2 at 2.84, 2 at 3.01", "Zr": "2 at 2.86, 2 at 3.02"}, "Bader charge": -0.35, "Bader volume": 19.5}], "the parts' distances from each other, from an antisite's lattice site": [3.77], "other atoms far off any site, with that distance": [["Si", 0.73]], "structure": {"elements, in order": "Si49Zr46", "positions": [[-1.856, 10.4844, -2.8207], [-1.8717, 9.1176, -0.8998], [5.6607, 10.7274, -10.3362], [5.6548, 9.177, -8.4547], [7.5322, 15.6725, -10.3536], [7.542, 14.1429, -8.4513], [7.5406, 5.7478, -10.332], [7.542, 4.1981, -8.4692], [1.8734, 10.7356, -6.5716], [1.8786, 9.1742, -4.693], [1.8788, 10.7266, -2.8204], [1.8783, 9.1744, -0.9477], [9.4108, 10.7359, -10.3499], [9.4278, 9.1889, -8.4586], [3.7703, 15.6659, -6.556], [3.6792, 14.1123, -4.642], [3.7491, 15.6652, -2.82], [3.6795, 14.1126, -0.9977], [3.7705, 5.7214, -10.3643], [3.7587, 4.201, -8.4719], [1.9103, 10.728, -10.3591], [1.8901, 9.1889, -8.4625], [3.7555, 5.7351, -6.577], [3.8652, 4.2046, -4.6471], [3.7782, 5.7559, -2.8198], [3.865, 4.2051, -0.9924], [3.7554, 15.6801, -10.3434], [3.7586, 14.1458, -8.4486], [5.6529, 10.7257, -6.5746], [5.6536, 9.1874, -4.693], [5.6486, 10.7423, -2.8203], [5.6535, 9.1878, -0.9475], [13.1906, 10.726, -10.3464], [5.6546, 19.1217, -8.4664], [7.5406, 15.6924, -6.5885], [0.0054, 4.1963, -4.7074], [-0.0012, 5.7186, -2.82], [0.0054, 4.1965, -0.9327], [7.5322, 5.7272, -6.5666], [-0.049, 14.1579, -4.6448], [-0.0313, 15.7161, -2.8194], [-0.0486, 14.1587, -0.9944], [9.448, 10.7277, -6.562], [9.4379, 9.1797, -4.692], [1.9056, 0.7959, -2.8204], [-5.6378, 9.18, -0.9485], [-1.8774, 10.7269, -6.5853], [-1.8716, 9.1172, -4.7411], [-1.7143, 12.7667, -2.8218], [-1.881, 6.3911, -0.9438], [5.6483, 13.5004, -10.3055], [5.6459, 6.4149, -8.456], [7.5458, 18.4427, -10.3464], [7.5442, 11.3904, -8.4468], [7.553, 8.5034, -10.3317], [0.0064, 11.3904, -8.4743], [1.8559, 13.4897, -6.5611], [1.8755, 6.4141, -4.7031], [1.8754, 6.4142, -0.9371], [9.394, 13.4901, -10.3592], [9.4235, 6.4163, -8.442], [3.7653, 18.4348, -6.5843], [3.7718, 11.3818, -4.7089], [-3.7547, 8.4691, -2.8202], [3.7716, 11.3822, -0.9317], [3.7656, 8.4904, -10.3367], [11.3077, 11.3961, -8.4559], [9.442, 3.5436, -10.3539], [1.8857, 6.4164, -8.4784], [3.7636, 8.5078, -6.5747], [3.843, 1.4637, -4.6508], [3.7503, 8.5049, -2.8202], [-3.6948, 11.4089, -0.9901], [11.3012, 8.5081, -10.3464], [3.7701, 11.3962, -8.4651], [5.6482, 13.4865, -6.573], [5.6407, 6.4349, -4.711], [5.6719, 13.4751, -2.82], [-1.8973, 16.3803, -0.9285], [5.6483, 3.5419, -10.3477], [5.6457, 16.3597, -8.4643], [0.0153, 8.5031, -6.5895], [7.5467, 11.3929, -4.6937], [0.0173, 8.4524, -2.8204], [0.0089, 1.4482, -0.9467], [7.5458, 8.4976, -6.5745], [-0.0399, 11.3793, -4.6791], [7.5429, 8.5145, -2.8201], [-0.0404, 11.3801, -0.9627], [1.9043, 3.5435, -6.5666], [1.878, 16.3528, -4.6872], [1.8635, 3.5458, -2.8199], [1.8783, 16.3534, -0.9524], [5.6483, 3.5551, -6.6152], [5.6568, 16.3357, -4.6964]]}}}, {"form": 2, "energy, eV": {"r²SCAN": 0.09, "PBEsol": 0.08, "RPBE": 0.07}, "in r²SCAN": {"parts": ["Zr vacancy", "Si on Zr's site"], "the parts' distances from each other, from an antisite's lattice site": [3.38], "other atoms far off any site, with that distance": [["Si", 0.86]], "its vibrations' entropy over form 1's, with thermal expansion, in k": 1.0, "its share of these defects at 300 °C": 0.45}}, {"form": 3, "energy, eV": {"r²SCAN": 0.18, "PBEsol": 0.14, "RPBE": 0.14}, "in r²SCAN": {"parts": ["Zr vacancy", "Si on Zr's site"], "the parts' distances from each other, from an antisite's lattice site": [3.76], "other atoms far off any site, with that distance": [["Si", 0.73]], "its vibrations' entropy over form 1's, with thermal expansion, in k": 0.3, "its share of these defects at 300 °C": 0.02}}, {"form": 4, "energy, eV": {"r²SCAN": 0.2, "PBEsol": 0.16, "RPBE": 0.15}, "in r²SCAN": {"parts": ["Zr vacancy", "Si on Zr's site"], "the parts' distances from each other, from an antisite's lattice site": [5.32], "other atoms far off any site, with that distance": [["Si", 0.75]]}}, {"form": 5, "energy, eV": {"r²SCAN": 0.22, "PBEsol": 0.15, "RPBE": 0.15}, "in r²SCAN": {"parts": ["Zr vacancy", "Si on Zr's site"], "the parts' distances from each other, from an antisite's lattice site": [5.11], "other atoms far off any site, with that distance": [["Si", 0.67]], "its vibrations' entropy over form 1's, with thermal expansion, in k": 1.0, "its share of these defects at 300 °C": 0.03}}, {"form": 6, "energy, eV": {"r²SCAN": 0.27, "PBEsol": 0.22, "RPBE": 0.2}, "in r²SCAN": {"parts": ["Zr vacancy", "Si on Zr's site"], "the parts' distances from each other, from an antisite's lattice site": [5.32], "other atoms far off any site, with that distance": [["Si", 0.7]]}}, {"form": 7, "energy, eV": {"r²SCAN": 1.08, "PBEsol": 0.99, "RPBE": 0.99}, "in r²SCAN": {"parts": ["Zr vacancy", "Si on Zr's site"], "the parts' distances from each other, from an antisite's lattice site": [3.38], "other atoms far off any site, with that distance": [["Si", 1.65], ["Si", 0.98]]}}], "hops, with energies likewise": [{"hop": 1, "from form": 2, "to form": 2, "moves": ["Si goes 1.85 Å"], "saddle, eV": {"r²SCAN": 0.11, "PBEsol": 0.18, "RPBE": 0.19}}, {"hop": 2, "from form": 3, "to form": 3, "moves": ["Si goes 3.26 Å along about ⟨001⟩, from Zr's site to Zr's site"], "saddle, eV": {"r²SCAN": 0.24, "PBEsol": 0.36, "RPBE": 0.32}}, {"hop": 3, "from form": 6, "to form": 6, "moves": ["Si goes 2.98 Å, from Zr's site to Si's site", "Si goes 2.98 Å, from Si's site to Zr's site"], "saddle, eV": {"r²SCAN": 0.69, "PBEsol": 0.54, "RPBE": 0.61}}, {"hop": 4, "from form": 7, "to form": 2, "moves": ["Si goes 1.83 Å, from off the sites to Si's site", "Si goes 1.54 Å"], "saddle, eV": {"r²SCAN": 1.08, "PBEsol": 0.97, "RPBE": 0.98}}, {"hop": 5, "from form": 7, "to form": 2, "moves": ["Si goes 2.8 Å along about ⟨011⟩, from off the sites to Si's site", "Si goes 1.05 Å"], "saddle, eV": {"r²SCAN": 1.34, "PBEsol": 1.19, "RPBE": 1.21}}, {"hop": 6, "from form": 5, "to form": 5, "moves": ["Si goes 3.45 Å along about ⟨2-10⟩, from Zr's site to Si's site", "Si goes 2.8 Å, from Si's site to Zr's site"], "saddle, eV": {"r²SCAN": 1.86, "PBEsol": 1.78, "RPBE": 1.74}}, {"hop": 7, "from form": 2, "to form": 2, "moves": ["Si goes 2.81 Å, from Si's site to off the sites", "Si goes 2.81 Å, from off the sites to Si's site"], "saddle, eV": {"r²SCAN": 2.44, "PBEsol": 2.46, "RPBE": 2.34}}, {"hop": 8, "from form": 2, "to form": 6, "moves": ["Zr goes 3.42 Å along about ⟨2-12⟩, from Zr's site to Zr's site", "Si swings aside and back", "Si swings aside and back"], "saddle, eV": {"r²SCAN": 2.75, "PBEsol": 2.71, "RPBE": 2.56}, "r²SCAN Vineyard prefactor from form 1, THz": 18.0}, {"hop": 9, "from form": 2, "to form": 3, "moves": ["Zr goes 3.37 Å along about ⟨21-2⟩, from Zr's site to Zr's site"], "saddle, eV": {"r²SCAN": 2.82, "PBEsol": 2.92, "RPBE": 2.69}, "r²SCAN Vineyard prefactor from form 1, THz": 7.0}, {"hop": 10, "from form": 5, "to form": 6, "moves": ["Zr goes 3.42 Å along about ⟨012⟩, from Zr's site to Zr's site", "Si swings aside and back"], "saddle, eV": {"r²SCAN": 3.28, "PBEsol": 3.29, "RPBE": 3.08}, "r²SCAN Vineyard prefactor from form 1, THz": 5.7}], "directions": {"along a": {"the hops in one period of r²SCAN's route, each in some orientation and sense": [8, 3, 8, 1, 8, 3, 8, 1], "limiting hop": {"r²SCAN": 8, "PBEsol": 8, "RPBE": 8}, "migration barrier, eV": {"r²SCAN": 2.75, "PBEsol": 2.71, "RPBE": 2.56, "spread": "0.19 eV, or 7% of their mean size"}, "form 1 isn't on this route, whose barrier from its own lowest form is, in eV": {"r²SCAN": 2.66, "PBEsol": 2.63, "RPBE": 2.49}, "activation energy, with its formation, eV": {"r²SCAN": 8.07, "PBEsol": 7.93, "RPBE": 7.38, "spread": "0.69 eV, or 9% of their mean size"}, "r²SCAN migration volume": 2.6, "rates": {"r²SCAN unstable mode, i THz": 3.2, "r²SCAN Vineyard prefactor from form 1, in the fixed cell, THz": 18.0, "prefactor with thermal expansion, as used, THz": 36.0, "log10 of the passages over one such saddle each way, per second, over the number of defects in the lowest form": {"100 °C": {"r²SCAN": -23.6, "PBEsol": -23.0, "RPBE": -21.0, "spread": 2.6}, "300 °C": {"r²SCAN": -10.6, "PBEsol": -10.3, "RPBE": -9.0, "spread": 1.6}, "400 °C": {"r²SCAN": -7.0, "PBEsol": -6.7, "RPBE": -5.6, "spread": 1.4}}}, "log10 of the defect's own diffusion coefficient at 300 °C, in cm²/s": {"r²SCAN": -26.6, "PBEsol": -26.4, "RPBE": -25.1}, "limiting saddle, in r²SCAN": {"moving atoms": [{"element": "Zr", "off the straight line": 0.07, "neighbours": {"Si": "1 at 2.55, 1 at 2.67, 1 at 3.06, 1 at 3.13, 1 at 3.39", "Zr": "1 at 3.11, 1 at 3.17, 1 at 3.27, 1 at 3.36"}, "Bader charge": 1.28, "Bader volume": 18.0}, {"element": "Si", "off the straight line": 0.35, "neighbours": {"Si": "1 at 2.30, 1 at 2.44, 1 at 2.47, 1 at 2.56", "Zr": "1 at 2.69, 1 at 2.76"}, "Bader charge": -0.62, "Bader volume": 17.7}, {"element": "Si", "off the straight line": 0.22, "neighbours": {"Si": "1 at 2.30, 1 at 2.40, 1 at 2.84", "Zr": "1 at 2.67, 2 at 2.79"}, "Bader charge": -0.32, "Bader volume": 17.9}], "structure": {"elements, in order": "Si49Zr46", "positions": [[-1.9507, 10.6328, -2.8527], [-1.8915, 9.1626, -0.9557], [5.6278, 10.696, -10.3498], [5.6282, 9.1597, -8.4768], [7.5284, 15.6827, -10.3485], [7.5966, 14.146, -8.44], [7.5074, 5.7463, -10.3542], [7.5353, 4.2033, -8.4797], [1.8473, 10.7207, -6.5815], [1.8696, 9.1777, -4.7156], [1.873, 10.7314, -2.841], [1.8765, 9.1724, -0.9629], [9.4016, 10.7286, -10.3715], [9.3927, 9.1223, -8.5316], [3.7586, 15.7051, -6.6104], [3.7737, 14.1617, -4.7296], [3.7687, 15.7011, -2.8427], [3.7729, 14.15, -0.9567], [3.766, 5.707, -10.3272], [3.6323, 4.1146, -8.3411], [1.853, 10.7227, -10.3491], [1.8648, 9.1729, -8.4703], [3.7256, 5.6143, -6.5081], [4.7506, 3.9051, -4.0086], [3.7336, 5.765, -2.8729], [3.7556, 4.2131, -0.9572], [3.7442, 15.6925, -10.3628], [3.7611, 14.1416, -8.4811], [5.6228, 10.7332, -6.6197], [5.625, 9.1942, -4.7259], [5.6381, 10.7322, -2.8457], [5.6537, 9.1752, -0.9675], [13.1855, 10.722, -10.3648], [5.6387, 19.1495, -8.4602], [7.5354, 15.6995, -6.6118], [0.1726, 4.1284, -4.8267], [-0.0293, 5.7087, -2.8679], [-0.0308, 4.201, -0.9512], [7.5478, 5.7326, -6.5809], [-0.0382, 14.1625, -4.6596], [0.0182, 15.7454, -2.8383], [0.0031, 14.171, -0.9956], [9.2572, 10.5726, -6.702], [9.4105, 9.2139, -4.7336], [1.9521, 0.8726, -2.9226], [-5.6734, 9.2103, -0.9775], [-1.9976, 10.7953, -6.5309], [-1.9018, 9.1564, -4.7303], [-1.8419, 12.9555, -2.1081], [-1.9046, 6.421, -0.9585], [5.6486, 13.4821, -10.3788], [5.6143, 6.3866, -8.4431], [7.5249, 18.4406, -10.3562], [7.4956, 11.3902, -8.5243], [7.5127, 8.4939, -10.3689], [-0.0359, 11.3888, -8.4599], [1.8778, 13.4881, -6.5921], [1.8572, 6.4243, -4.7289], [1.9109, 13.4927, -2.85], [1.8447, 6.4218, -0.9648], [9.405, 13.4846, -10.3763], [9.4019, 6.4016, -8.4836], [3.7302, 18.4776, -6.5984], [3.752, 11.402, -4.7274], [-3.7869, 8.5191, -2.8455], [3.7669, 11.3915, -0.9648], [3.7418, 8.4901, -10.3676], [11.2717, 11.3447, -8.4986], [9.4045, 3.5385, -10.3566], [1.8855, 6.4102, -8.4686], [3.7521, 8.4916, -6.6002], [3.754, 8.504, -2.8386], [-3.7859, 11.3813, -0.9329], [11.3062, 8.5042, -10.3701], [3.7395, 11.3905, -8.48], [5.6337, 13.4845, -6.6064], [5.6629, 6.4521, -4.7199], [5.6667, 13.495, -2.868], [-1.8926, 16.3655, -0.9523], [5.6227, 3.5358, -10.3293], [5.6317, 16.3764, -8.4879], [-0.0254, 8.5122, -6.5877], [7.4894, 11.3691, -4.733], [-0.0031, 8.4786, -2.8448], [-0.0024, 1.4531, -0.9762], [7.4987, 8.4681, -6.5985], [-0.029, 11.409, -4.691], [7.5473, 8.5443, -2.8555], [-0.0038, 11.3728, -0.9552], [3.1126, 2.3421, -5.4283], [1.8961, 16.3872, -4.7212], [1.8669, 3.5882, -2.7906], [1.9005, 16.3875, -0.9446], [5.7143, 3.5681, -6.6063], [5.6494, 16.3588, -4.7392]]}}}, "along b": {"the hops in one period of r²SCAN's route, each in some orientation and sense": [10, 8, 1, 8, 10, 6], "limiting hop": {"r²SCAN": 10, "PBEsol": 10, "RPBE": 10}, "migration barrier, eV": {"r²SCAN": 3.28, "PBEsol": 3.29, "RPBE": 3.08, "spread": "0.21 eV, or 7% of their mean size"}, "form 1 isn't on this route, whose barrier from its own lowest form is, in eV": {"r²SCAN": 3.19, "PBEsol": 3.22, "RPBE": 3.0}, "activation energy, with its formation, eV": {"r²SCAN": 8.59, "PBEsol": 8.52, "RPBE": 7.89, "spread": "0.70 eV, or 8% of their mean size"}, "r²SCAN migration volume": 7.5, "rates": {"r²SCAN unstable mode, i THz": 2.0, "r²SCAN Vineyard prefactor from form 1, in the fixed cell, THz": 5.7, "prefactor with thermal expansion, as used, THz": 45.0, "log10 of the passages over one such saddle each way, per second, over the number of defects in the lowest form": {"100 °C": {"r²SCAN": -30.6, "PBEsol": -30.8, "RPBE": -27.9, "spread": 2.9}, "300 °C": {"r²SCAN": -15.2, "PBEsol": -15.3, "RPBE": -13.4, "spread": 1.9}, "400 °C": {"r²SCAN": -10.9, "PBEsol": -11.0, "RPBE": -9.4, "spread": 1.6}}}, "log10 of the defect's own diffusion coefficient at 300 °C, in cm²/s": {"r²SCAN": -30.4, "PBEsol": -30.6, "RPBE": -28.7}, "limiting saddle, in r²SCAN": {"moving atoms": [{"element": "Zr", "off the straight line": 0.77, "neighbours": {"Si": "1 at 2.47, 2 at 2.71, 1 at 2.78, 1 at 2.90", "Zr": "1 at 2.92"}}, {"element": "Si", "off the straight line": 0.37, "neighbours": {"Si": "1 at 2.28, 1 at 2.50, 1 at 2.76", "Zr": "1 at 2.72, 1 at 2.75, 1 at 2.78, 1 at 2.83"}}], "structure": {"elements, in order": "Si49Zr46", "positions": [[-1.9238, 10.6317, -2.8556], [-1.9017, 9.1552, -0.9517], [5.6382, 10.7159, -10.3433], [5.6457, 9.1975, -8.4724], [7.5151, 15.6729, -10.341], [7.5947, 14.1354, -8.4111], [7.5622, 5.7352, -10.3983], [7.5134, 4.2087, -8.4917], [1.8379, 10.7391, -6.5788], [1.8486, 9.1761, -4.7187], [1.8555, 10.7385, -2.8541], [1.8674, 9.1683, -0.9744], [9.4091, 10.7355, -10.3652], [9.4078, 9.1819, -8.4736], [3.7531, 15.6877, -6.6121], [3.743, 14.1505, -4.7277], [3.7539, 15.6857, -2.8392], [3.7487, 14.1491, -0.9532], [3.7769, 5.7246, -10.3569], [3.6427, 4.1893, -8.4008], [1.8505, 10.7113, -10.3418], [1.8575, 9.1598, -8.4673], [4.0201, 5.9168, -6.8347], [4.8153, 3.8245, -4.0149], [3.6811, 5.7489, -2.8972], [3.7082, 4.2101, -0.9394], [3.7464, 15.6939, -10.3537], [3.7385, 14.136, -8.4828], [5.6479, 10.7423, -6.5936], [5.6324, 9.1646, -4.7253], [5.633, 10.7126, -2.8464], [5.6256, 9.1495, -0.9703], [13.1629, 10.712, -10.3549], [5.6315, 19.1138, -8.4712], [7.6381, 15.6711, -6.5301], [-0.048, 4.1256, -4.7229], [0.039, 5.7226, -2.909], [-0.0696, 4.212, -0.9548], [7.535, 5.7475, -6.6064], [-0.0689, 14.1653, -4.6809], [0.0074, 15.7277, -2.8389], [0.0009, 14.1712, -0.9779], [9.4053, 10.7464, -6.6041], [9.4082, 9.1717, -4.7323], [1.8662, 0.7536, -2.8268], [-5.6768, 9.16, -0.9501], [-1.9222, 10.7373, -6.5922], [-1.9103, 9.1297, -4.7391], [-1.8962, 13.0128, -2.0321], [-1.8989, 6.4072, -0.9743], [5.6363, 13.4894, -10.362], [5.7473, 6.4715, -8.5983], [7.5131, 18.4336, -10.3623], [7.5238, 11.3935, -8.4972], [7.54, 8.5129, -10.3654], [-0.0286, 11.3894, -8.4684], [1.8495, 13.4936, -6.6025], [1.8828, 13.4928, -2.8521], [1.8529, 6.4206, -0.9755], [9.4011, 13.4925, -10.3673], [9.406, 6.416, -8.4857], [3.7361, 18.4434, -6.6031], [3.7373, 11.3964, -4.7243], [-3.7935, 8.4909, -2.8414], [3.7476, 11.3799, -0.9736], [3.7506, 8.4972, -10.3639], [11.2872, 11.3929, -8.4884], [9.3878, 3.5244, -10.3563], [1.8809, 6.4126, -8.4841], [3.7569, 8.5499, -6.6088], [3.7331, 1.4314, -4.7072], [3.7388, 8.4888, -2.8493], [-3.8013, 11.3706, -0.9197], [11.2822, 8.5055, -10.3601], [3.7351, 11.3881, -8.4695], [5.596, 13.4714, -6.6142], [5.6631, 6.43, -4.7272], [5.6122, 13.4744, -2.8334], [-1.9163, 16.3301, -0.9706], [5.6227, 3.5357, -10.3492], [5.647, 16.3435, -8.471], [-0.0268, 8.4992, -6.5985], [7.5308, 11.3767, -4.7046], [-0.0297, 8.486, -2.843], [-0.0272, 1.445, -0.9437], [7.5373, 8.5076, -6.6054], [-0.0507, 11.4065, -4.7058], [7.5334, 8.5123, -2.8455], [-0.026, 11.3888, -0.9734], [2.5193, 4.8776, -5.1752], [1.8786, 16.3682, -4.7243], [1.7828, 3.4705, -2.7234], [1.8829, 16.3659, -0.9396], [5.6372, 3.5702, -6.6241], [5.6101, 16.3435, -4.7332]]}}}, "along c": {"the hops in one period of r²SCAN's route, each in some orientation and sense": [8, 3, 8, 1, 8, 3, 8, 1], "limiting hop": {"r²SCAN": 8, "PBEsol": 8, "RPBE": 8}, "energies and rates": "the same as along a", "log10 of the defect's own diffusion coefficient at 300 °C, in cm²/s": {"r²SCAN": -26.6, "PBEsol": -26.4, "RPBE": -25.1}}}, "for reference, copper's vacancy, calculated alike": {"migration barrier, eV": {"r²SCAN": 0.81, "PBEsol": 0.82, "RPBE": 0.69}, "activation energy, with its formation, eV": {"r²SCAN": 1.96, "PBEsol": 2.07, "RPBE": 1.68}}, "doubts": ["Some of these results are doubtful; see the notes after them."], "notes_on_the_results": {"doubts": ["The potential's search left paths untried or unsettled that might be lower."]}, "run_times": ["r²SCAN relaxation of the crystal, and its stresses in each functional, in our DFT code (4 atoms): 122 s on 16 vCPUs (AMD EPYC).", "r²SCAN relaxation in our DFT code (96 atoms): 13 s on 16 vCPUs (AMD EPYC).", "r²SCAN single point, with a search for lower electronic states, in our DFT code (96 atoms): 146 s on 16 vCPUs (AMD EPYC).", "PBEsol single point, with a search for lower electronic states, in our DFT code (96 atoms): 56 s on 16 vCPUs (AMD EPYC).", "RPBE single point, with a search for lower electronic states, in our DFT code (96 atoms): 65 s on 16 vCPUs (AMD EPYC).", "r²SCAN vibrations in our DFT code, 5 runs (95 to 96 atoms): 12 to 384 s each on one H200.", "search for forms and paths on a learned potential (95 atoms): 5,676 s on 16 vCPUs (AMD EPYC).", "r²SCAN single points on proposed structures in our DFT code, 5 runs (95 atoms): 10 to 20 s each on one H200.", "r²SCAN relaxation in our DFT code, 12 runs (95 atoms): 9 to 15 s each on one H200.", "r²SCAN climbing-image elastic band in our DFT code, 12 runs (95 atoms): 19 to 35 s each on one H200.", "r²SCAN single point, with a search for lower electronic states, in our DFT code, 17 runs (95 atoms): 14 to 25 s each on one H200.", "PBEsol single point, with a search for lower electronic states, in our DFT code, 17 runs (95 atoms): 10 to 19 s each on one H200.", "RPBE single point, with a search for lower electronic states, in our DFT code, 17 runs (95 atoms): 10 to 19 s each on one H200."]}